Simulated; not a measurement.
{"series": "Adsorption of water and the alcohols, ROH, on amorphous Si₃N₄ with 4.3 NH₂ and 4.3 NH per nm²", "what_changes": "the group R", "about": "These values are gathered from the members' own records, and the series may have further members that aren't given here. A pair of members is compared in the methods that have both. The methods disagree on it if two put it in opposite orders, each by more than any stated margin, and it's otherwise too close to tell if one is within that margin. Signs are counted likewise. A percentage is null where the mean size is within the margin. Agreement between methods doesn't show that they're right.", "quantities": [{"quantity": "adsorption energy, in eV", "methods_and_checks": ["Plane-wave PAW DFT, with one adsorbate in a periodic slab's cell. A learned potential proposed the poses, r²SCAN+rVV10 relaxed the best, and the other functionals took its lowest structure, which they relaxed again on metals and left as it was elsewhere, so another form may be lower in them. Each value is for the lowest structure found in which the adsorbate stays whole, counted from the clean slab and the free adsorbate, and is negative for binding. A member that reacted in every start, or in effect in its lowest structure, is missing. Reactions weren't searched for and no barrier was calculated, so a member with no remark on a lower product may be only metastable too. Members can also differ in their cell, as each one's coverage shows, and unlike surfaces in their slab's thickness and in how fully they're ended."], "members": [{"member": "H2O", "note": "0.9 per nm²; hydrogen-bonded; counted from a metastable form of the clean slab; its class is unchecked against measurements", "r²SCAN+rVV10": -0.75, "rev-vdW-DF2": -0.71, "RPBE-D3": -0.7, "HSE06-D3": -0.76, "ωB97M-V": -0.7}, {"member": "MeOH", "note": "0.9 per nm²; hydrogen-bonded; counted from a metastable form of the clean slab; its class is unchecked against measurements", "r²SCAN+rVV10": -0.78, "rev-vdW-DF2": -0.73, "RPBE-D3": -0.74, "HSE06-D3": -0.76, "ωB97M-V": -0.76}, {"member": "EtOH", "note": "0.9 per nm²; hydrogen-bonded; counted from a metastable form of the clean slab; its class is unchecked against measurements", "r²SCAN+rVV10": -0.84, "rev-vdW-DF2": -0.78, "RPBE-D3": -0.81, "HSE06-D3": -0.83, "ωB97M-V": -0.83}, {"member": "iPrOH", "note": "0.9 per nm²; hydrogen-bonded; counted from a metastable form of the clean slab; its class is unchecked against measurements", "r²SCAN+rVV10": -0.87, "rev-vdW-DF2": -0.81, "RPBE-D3": -0.85, "HSE06-D3": -0.87, "ωB97M-V": -0.88}, {"member": "BuOH", "note": "0.9 per nm²; hydrogen-bonded; counted from a metastable form of the clean slab; its class is unchecked against measurements", "r²SCAN+rVV10": -1.01, "rev-vdW-DF2": -0.93, "RPBE-D3": -0.98, "HSE06-D3": -1.01, "ωB97M-V": -1.03}], "agreement": {"margin": 0.05, "all methods": {"on_each_member's_sign": {"agree": 5, "disagree": 0}, "on_each_pair's_order": {"agree": 7, "disagree": 0, "too_close_to_tell": 3}}, "rev-vdW-DF2 against r²SCAN+rVV10": {"on_each_member's_sign": {"agree": 5, "disagree": 0}, "on_each_pair's_order": {"agree": 7, "disagree": 0, "too_close_to_tell": 3}, "mean_difference": 0.058, "mean_absolute_difference_as_percent_of_the_mean_size": 6.8, "mean_absolute_difference_in_changes_between_members_as_percent_of_their_mean_size": 14.8}, "RPBE-D3 against r²SCAN+rVV10": {"on_each_member's_sign": {"agree": 5, "disagree": 0}, "on_each_pair's_order": {"agree": 8, "disagree": 0, "too_close_to_tell": 2}, "mean_difference": 0.034, "mean_absolute_difference_as_percent_of_the_mean_size": 4.0, "mean_absolute_difference_in_changes_between_members_as_percent_of_their_mean_size": 11.5}, "HSE06-D3 against r²SCAN+rVV10": {"on_each_member's_sign": {"agree": 5, "disagree": 0}, "on_each_pair's_order": {"agree": 8, "disagree": 0, "too_close_to_tell": 2}, "mean_difference": 0.004, "mean_absolute_difference_as_percent_of_the_mean_size": 0.9, "mean_absolute_difference_in_changes_between_members_as_percent_of_their_mean_size": 11.5}, "ωB97M-V against r²SCAN+rVV10": {"on_each_member's_sign": {"agree": 5, "disagree": 0}, "on_each_pair's_order": {"agree": 8, "disagree": 0, "too_close_to_tell": 2}, "mean_difference": 0.01, "mean_absolute_difference_as_percent_of_the_mean_size": 2.6, "mean_absolute_difference_in_changes_between_members_as_percent_of_their_mean_size": 27.9}}}]}